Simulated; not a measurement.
{"reaction": "Zr(C2H5)F3 + Zn(C2H5)2 → Zr(C2H5)2F2 + Zn(C2H5)F", "what": "Exchange of ligands in the gas: F on Zr changes places with C2H5 on the Zn of Zn(C2H5)2.", "about": "One reaction of two uncharged molecules in the gas. The first is a precursor for atomic layer or chemical vapour deposition, a fragment of one or the product of its earlier exchanges, and the other a co-reactant, etchant, by-product or radical that it may meet. Such reactions run where doses overlap, and are only analogues of those on a surface. The reaction was listed by rule, so the same pair may react faster in another way, and its molecules may never have been made. Each is taken as a monomer, though some, such as BH3 and many of Al's, dimerise. Formulas show which atoms are joined, and no multiple bonds.", "method": {"program": "PySCF 2.15.1, in Gaussian basis sets with density fitting. Elements beyond Kr have scalar-relativistic core potentials, and lighter ones no relativity.", "search": "The learned potential OrbMol-v2 searched each molecule's shapes, conformers and spins. It sought the path from random guesses with the bonds half made, and by drawing the free molecules together, and followed each saddle down on both sides. Isomers of one complex are taken to interconvert freely.", "structures": "The lowest few forms of each molecule and the lowest path's saddles were relaxed in ωB97X-D3(BJ), in def2-TZVP with def2-SVP on C and H. So were that path's intermediates, and the reactants' complex and the deepest one where the potential binds them by over 34 kJ/mol, in one whole spin. That functional also gave the harmonic vibrations (by finite differences), the dipoles, the Mayer bond orders and the Hirshfeld charges, whose free atoms are spherical, spin-restricted Hartree–Fock ones.", "energies": "Single points on those structures in def2-TZVPD, with no counterpoise correction. ωB97M-V is the main method, and each molecule has the spin that is lowest in it. Open shells are unrestricted, and so is a singlet saddle, pair's complex or molecule with a partly filled d shell, where ωB97X-D3(BJ) finds that lower. Those states were tested for stability only in that functional, from which the others start. The d⁰ molecules of Cr, Ru and Os were tested too, unless a doubt says otherwise, but are taken as open shells only where all four functionals prefer that by 8 kJ/mol or more, since exact exchange favours it. Other singlet molecules are restricted and untested. r²SCAN has no exact exchange, and usually puts barriers too low. Spin–orbit coupling is left out, but for the levels of free O, OH and halogen atoms, which are from separate first-order PBE0 runs in our DFT code.", "CCSD(T)": "On restricted Hartree–Fock orbitals with a frozen core, in def2-TZVPP, plus MP2's change on going to def2-QZVPP. It isn't extrapolated to a complete basis. Transition metals' outer s and p shells, and the d shells of Ga to Br and In to I, are correlated in these valence bases with no counterpoise correction, which overbinds their saddles and complexes (by up to 26 kJ/mol, or 39%, in a few tests in MP2).", "thermal_terms": "Ideal gases at 1 bar, of rigid rotors with unscaled harmonic vibrations, each in one conformer. The entropy of modes under about 100 cm⁻¹ is damped by Grimme's formula. All the methods share these terms.", "rates": "Transition-state theory from the free reactants over each saddle, with Eckart's tunnelling. That is in series with their meeting, as hard spheres 5 Å across, and with the products' parting, by detailed balance with such a meeting (or for a single product, with its falling apart at kT/h). They're forward rates, in the limit of high pressure, with any complex in a steady state. An error of 10 kJ/mol changes one eightfold at 300 °C. The shared entropies' error can be tenfold too, and isn't in the spread."}, "known_errors": ["Against measurements on small molecules, ωB97M-V missed three of our five marks. Its reaction enthalpies are off by 7 kJ/mol on average (8%) in 27 cases with no transition metal, which passed, and by 20 (24%) in 14 with one, which missed. Its 16 rates of abstraction are off threefold on average, which passed. Its 12 other rates are off twentyfold, and their changes between like cases by 106%, which missed. The worst are its only two of transition metals: Ti(NMe2)4 with NH3 is ten million times too slow, for no known reason, and Fe(CO)4 with H2, which changes spin, 20,000 times too fast. Its 20 activation energies are off by 7 kJ/mol (42%), which missed. In that order CCSD(T), which lacks that Ti case, is off by 6%, 16%, elevenfold, eightfold and 21%. Four more cases have no calculated rate. Nearly all the rates are of silanes and germanes, and none is of Mo, W, Ru, Rh or Ir, nor of an exchange between centres, a silylation, an addition to an oxo or a transfer of O.", "In 47 random cases with a rate, most of them small, a separate search from other random starts gave one over ten times higher in 1 (2%), by 300,000 times, and over ten times lower in 2.", "DFT refines only the potential's lowest saddle for a stage, unless that fails. "], "molecules": {"Zr(C2H5)F3": {"spin": "singlet", "reacting_bonds": ["Zr–F 1.91 Å, order 0.91"], "charges_e": ["Zr +0.93"], "dipole_D": 1.43, "symmetry_number": 1}, "Zn(C2H5)2": {"spin": "singlet", "reacting_bonds": ["Zn–C 1.96 Å, order 0.97"], "charges_e": ["Zn +0.48"], "dipole_D": 0.13, "symmetry_number": 2}, "Zr(C2H5)2F2": {"spin": "singlet", "reacting_bonds": ["Zr–C 2.21 Å, order 0.97"], "charges_e": ["Zr +0.83"], "dipole_D": 1.93, "symmetry_number": 2}, "Zn(C2H5)F": {"spin": "singlet", "reacting_bonds": ["Zn–F 1.76 Å, order 0.79"], "charges_e": ["Zn +0.56"], "dipole_D": 2.9, "symmetry_number": 1}}, "reaction_enthalpy_at_298_K_kJ_mol": {"ωB97M-V": 114.1, "PW6B95-D3(BJ)": 109.7, "PBE0-D3(BJ)": 111.8, "r²SCAN-D4": 113.6, "CCSD(T)": 119.5, "range": "9.8 kJ/mol, 9% of their mean size", "signs": "agree"}, "of_which_zero_point_kJ_mol": -2.5, "reaction_entropy_at_298_K_J_mol_K": -0.1, "ωB97M-V_reaction_free_energy_at_1_bar_kJ_mol": {"100 °C": 114.1, "200 °C": 114.2, "300 °C": 114.2, "400 °C": 114.2}, "paths": [{"whole_spin": "singlet", "tries": 100, "path": "The lowest found. A lower one may exist.", "stages": [{"no_barrier": "On the potential the free products can fall together into the reactants' complex with no barrier. ωB97X-D3(BJ) single points at 19 places on that approach, from +4 to -147 kJ/mol over those molecules in their lowest spins, show none over 4 kJ/mol, though one between two of them wouldn't show, and that functional and basis tend to bind more than ωB97M-V does."}], "lowest_complexes_found": [{"what": "the reactants' complex", "enthalpy_over_the_free_reactants_at_298_K_kJ_mol": {"ωB97M-V": -20.5, "PW6B95-D3(BJ)": -22.8, "PBE0-D3(BJ)": -15.0, "r²SCAN-D4": -23.1, "range": "8.1 kJ/mol, 40% of their mean size", "signs": "agree"}, "entropy_at_298_K_J_mol_K": -182.7, "parting": ["Zr–F 1.93 Å, order 0.86", "Zn–C 1.98 Å, order 0.88"], "forming": ["Zr–C 2.87 Å, order 0.14", "Zn–F 2.80 Å, order 0.04"], "charge_on_the_first_reactants_atoms_e": -0.13}]}], "rates": {"no_saddle": "The methods enter only by the reaction's free energy, so their agreement says nothing of the rate's error.", "°C": [100, 200, 300, 400], "log10_rate_constant_cm3_per_molecule_and_s": {"ωB97M-V": [-25.6, -22.1, -19.9, -18.3], "PW6B95-D3(BJ)": [-25.0, -21.7, -19.5, -18.0], "PBE0-D3(BJ)": [-25.2, -21.9, -19.7, -18.1], "r²SCAN-D4": [-25.5, -22.1, -19.9, -18.3], "CCSD(T)": [-26.3, -22.7, -20.4, -18.7], "range": [1.3, 1.0, 0.9, 0.7]}, "ωB97M-V_log10_chance_per_collision": [-16.0, -12.6, -10.4, -8.9], "ωB97M-V_limited_at_300_°C_by": "the products' parting, so this is only a ceiling, and the need to line up can make the real rate far lower"}, "run_times": ["search over shapes, conformers and spins, with the learned potential OrbMol-v2, 4 runs (9 to 17 atoms): 17 to 60 s each on 4 vCPUs (AMD EPYC, Intel Xeon).", "ωB97X-D3(BJ) relaxations and vibrations, and single points in four functionals, in PySCF, 3 runs (11 to 17 atoms): 303 to 589 s each on 8 vCPUs (AMD EPYC, Intel Xeon).", "ωB97X-D3(BJ) relaxations and vibrations, and single points in four functionals, in PySCF (9 atoms): 162 s on 4 vCPUs (AMD EPYC).", "search for a reaction's path, with the learned potential OrbMol-v2 (26 atoms): 734 s on 16 vCPUs (AMD EPYC).", "ωB97X-D3(BJ) single points along a path, in PySCF (26 atoms): 591 s on 16 vCPUs (AMD EPYC).", "ωB97X-D3(BJ) relaxation of a complex, its vibrations, and single points in four functionals, in PySCF (26 atoms): 2,392 s on 16 vCPUs (AMD EPYC).", "CCSD(T) in a triple-zeta basis, and MP2 in that and a quadruple-zeta one, in PySCF, 2 runs (11 to 15 atoms): 1,202 to 1,568 s each on 16 vCPUs (AMD EPYC).", "CCSD(T) in a triple-zeta basis, and MP2 in that and a quadruple-zeta one, in PySCF (17 atoms): 6,441 s on 32 vCPUs (Intel Xeon).", "CCSD(T) in a triple-zeta basis, and MP2 in that and a quadruple-zeta one, in PySCF (9 atoms): 430 s on 8 vCPUs (AMD EPYC)."]}